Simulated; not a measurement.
{"series": "Pairs of an interstitial Li with a defect on a site of Ga in wurtzite GaN, at the charge 0", "what_changes": "the partner", "about": "These values are gathered from the members' own records, and the series may have further members that aren't given here. A pair of members is compared in the methods that have both. The methods disagree on it if two put it in opposite orders, each by more than any stated margin, and it's otherwise too close to tell if one is within that margin. Signs are counted likewise. A percentage is null where the mean size is within the margin. Agreement between methods doesn't show that they're right.", "quantities": [{"quantity": "the relaxation volume, in Å³", "methods_and_checks": ["Plane-wave PAW DFT, from supercells' stresses, with each method on its own lattice. Against measurements, and as a share of their mean size, HSE06 missed the volumes of 12 dopants in Si, Ge, GaAs and diamond by 20% on average, the pressure shifts of 16 levels in Si, Ge, GaAs and InP by 19%, and the traceless dipoles of 6 defects in Si and diamond by 26%, with every clear sign right. Most of those levels' shifts are largely the band's own. No other host was checked, and so no oxide or nitride."], "members": [{"member": "Be on a site of Ga", "HSE06": -3.2, "DD-r²SCAN": -2.9, "r²SCAN": -2.9}, {"member": "Ca on a site of Ga", "HSE06": 15.7, "DD-r²SCAN": 15.6, "r²SCAN": 15.9}, {"member": "Cd on a site of Ga", "HSE06": 12.5, "DD-r²SCAN": 12.4, "r²SCAN": 12.8, "HSEsol": 12.0}, {"member": "Fe on a site of Ga", "HSE06": 7.2, "DD-r²SCAN": 7.2, "r²SCAN": 7.0}, {"member": "Li on a site of Ga", "HSE06": 5.7, "DD-r²SCAN": 5.7, "HSEsol": 5.5}, {"member": "Mg on a site of Ga", "HSE06": 6.7, "DD-r²SCAN": 6.6, "r²SCAN": 6.9}, {"member": "Mn on a site of Ga", "HSE06": 8.2, "DD-r²SCAN": 8.3, "r²SCAN": 8.1}, {"member": "Zn on a site of Ga", "HSE06": 5.7, "DD-r²SCAN": 5.6, "r²SCAN": 5.7}], "agreement": {"margin": 0.7, "all methods": {"on_each_member's_sign": {"agree": 8, "disagree": 0}, "on_each_pair's_order": {"agree": 26, "disagree": 0, "too_close_to_tell": 2}}, "DD-r²SCAN against HSE06": {"on_each_member's_sign": {"agree": 8, "disagree": 0}, "on_each_pair's_order": {"agree": 26, "disagree": 0, "too_close_to_tell": 2}, "mean_difference": 0.0, "mean_absolute_difference_as_percent_of_the_mean_size": 1.2, "mean_absolute_difference_in_changes_between_members_as_percent_of_their_mean_size": 2.4}, "r²SCAN against HSE06": {"on_each_member's_sign": {"agree": 7, "disagree": 0}, "on_each_pair's_order": {"agree": 20, "disagree": 0, "too_close_to_tell": 1}, "mean_difference": 0.1, "mean_absolute_difference_as_percent_of_the_mean_size": 2.2, "mean_absolute_difference_in_changes_between_members_as_percent_of_their_mean_size": 3.5}, "HSEsol against HSE06": {"on_each_member's_sign": {"agree": 2, "disagree": 0}, "on_each_pair's_order": {"agree": 1, "disagree": 0}, "mean_difference": -0.35, "mean_absolute_difference_as_percent_of_the_mean_size": 3.8, "mean_absolute_difference_in_changes_between_members_as_percent_of_their_mean_size": 4.4}}}]}